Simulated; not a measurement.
{"formula": "Eu4AsS3", "space_group": "I4/mmm", "property": "band gap", "method": {"name": "HSE06, without phonons or spin–orbit coupling", "program": "dft", "known_error": "In our tests HSE06 and r²SCAN disagreed on which magnets are half-metals, as on Co₂MnSi and Co₂FeSi, and we have no test of one spin's gap against measurement."}, "notes": ["HSE06 exaggerates a metal's splitting of the spins, and can make a half-metal of one that really has no such gap, or no moments.", "The calculation keeps the crystal's symmetry, so it could miss a gap that needs orbitals or charges to order, or atoms to pair.", "The remaining notes are on the crystal's structure and ground state.", "r²SCAN can make the volume of a compound of divalent Eu 5% too small."], "caution": "The crystal's structure or ground state is in some doubt; see the notes after the results.", "values": {"band_gap_eV": 0.0, "gap_of_one_spin_eV": 1.63}, "structure": {"cell": {"a": 5.891, "c": 11.771}, "sites": [["Eu", "4c", 0, 0.5, 0], ["Eu", "4e", 0, 0, 0.252], ["As", "2a", 0, 0, 0], ["S", "2b", 0, 0, 0.5], ["S", "4d", 0, 0.5, 0.25]], "relaxed_in": "r²SCAN+rVV10", "starting_structure": "a guess, made by putting other elements into another crystal's structure, and relaxing or resizing it with learned potentials"}, "ground_state": {"method": "r²SCAN+rVV10", "program": "dft", "energy_above_hull_meV_per_atom": 0, "band_gap_eV": 0.0, "magnetic_order": "ferromagnetic"}, "notes_on_the_results": {"notes": ["It is a half-metal in HSE06: the minority spin has a gap of 1.63 eV, with the Fermi level about 0.5 eV above the gap's lower edge.", "In r²SCAN+rVV10 it is a half-metal too.", "The remaining notes are on the crystal's structure and ground state.", "r²SCAN puts europium's filled 4f states too high, which often closes a gap, and then makes its magnetic order unreliable. In that functional the crystal's electrons nearly fill whole bands, so the real one may well be a semiconductor.", "r²SCAN+rVV10 can choose the wrong magnetic order in a metal."]}, "run_times": {"this_property": ["HSE06 single point with band energies, 2 runs (8 atoms, 75 k-points, bands at 7 k-points, spin-polarised): 71 s to 1.9 min each on 16 vCPUs (Intel Xeon).", "PBEsol+U single point, 2 runs (8 atoms, 16 k-points, spin-polarised): 7 s each on 4 vCPUs (Intel Xeon).", "PBEsol+U search for the lowest filling of the orbitals (8 atoms, 16 k-points, spin-polarised, light settings): 17 s on 4 vCPUs (Intel Xeon).", "Together these used 51 vCPU-minutes."]}}